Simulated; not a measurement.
{"material": "P6₃/mmc RhTe(10-10) on F-43m GaAs(110)", "family": "metals on semiconductors and insulators", "design": {"substrate": "GaAs", "film": "RhTe", "fit": 1}, "method": "One abrupt interface between two stoichiometric slabs in vacuum, at 0 K, with the film strained to the substrate. Indices are on the axes of each space group's standard setting. Each crystal was relaxed beforehand in r²SCAN+rVV10 in VASP. The learned potential PET-MAD ranked its faces and endings, and with D3 chose the arrangement, and but for magnetic metals and some other magnets set the film's thinning and inner displacements and each slab's far face, which DFT holds as they are. r²SCAN+rVV10 in our DFT code (PAW, 480 eV, dipole correction) relaxed up to 6 Å on each side of the interface, and the same atoms of each slab alone, for up to three pairs of endings. The values are those of the pair with the highest work of separation less the cost of its two cuts, which is the potential's less what the bare slabs gain in DFT. Band edges are those of the unstrained bulk crystals in HSE06, plus any spin–orbit shift from r²SCAN in VASP, lined up by the atoms' potentials in each slab's middle, and followed to the interface along any field there.", "check_against_measurements": {"summary": "The barriers were compared with published measurements on 249 pairs, whatever face was measured and with a pair's two barriers related by its measured gap, and were 0.45 eV off for electrons and 0.53 for holes (root mean square), with the largest misses on wide gaps. Their differences between two substrates under one metal beat predicting none, though for electrons only narrowly without the gaps of over 5 eV, but those between two metals on one substrate didn't: they were 0.44 eV off against 0.38, though 70% of those measured at 0.2 eV or more had the right sign. The works were compared with those of 62 pairs, mostly from liquid drops on ceramics or glass and then raised by 28% (the median by which the solid metals' calculated surface energies exceed their liquids' measured surface tensions), and were 0.76 J/m² too high on average, most of all on nitrides, SiC and diamond, and their differences were worse than predicting none (1.04 against 0.54 J/m²). The dipole is unchecked. Where two metals' barriers were calculated to differ by 0.65 eV or more, the measured difference was typically a third of that, so a ranking of metals is the calculation's, and may not hold in real contacts. The 25 electron barriers that were calculated at 0.6 eV or less, with 1.5 eV or more for holes, were 0.5 eV too low on average. About a fifth of the library was added after this comparison: most of its magnets, ordered alloys and semimetals, every crystal of over 24 atoms, and those with Pr, Nd or a noble gas. Eleven electron barriers with those metals, seven of them Cr's, were then 0.77 eV off, or 0.43 without Cr on BN, which was 2.2 eV too low. Three more were stopped unfinished.", "properties": {"electron barrier": {"bar": "missed, with an error in a change of substrate of 0.63 eV, against a bar of 0.40 and 1.31 for predicting no change", "least_change_taken_as_resolved": "0.65 eV"}, "hole barrier": {"bar": "missed, with an error in a change of substrate of 0.80 eV, against a bar of 0.40 and 1.71 for predicting no change", "least_change_taken_as_resolved": "0.8 eV"}}, "failed": {"a barrier's change between two metals on one substrate": "an error of 0.44 eV, against a bar of 0.40 and 0.38 for predicting no change", "work of separation": "an error in a change of 1.04 J/m², against a bar of 0.45 and 0.54 for predicting no change"}}, "known_limit": "Against measurements of liquid metals on crystals with a gap, this method's works of separation did worse than predicting no change. They are those of ideal, clean faces, and can be many times the measured ones, above all on diamond, SiC and nitrides. Our DFT code often warns that a k-mesh, which is shifted off Γ, lacks the crystal's symmetry. For 107 bulk crystals with that warning, the HSE06 gaps were within 0.1 eV of VASP's. Its effect on the slabs is untested.", "warnings": ["Nothing tests how far the two crystals would react in time, or whether this interface could be grown. Other faces, endings or oxygen contents can give very different values."], "substrate": {"formula": "GaAs", "space_group": "F-43m", "lattice_lengths_A": [5.65, 5.65, 5.65], "face": "(110)", "cells_in_the_ending": 1, "outer_planes_before_relaxing": "GaAs, GaAs at 2.0 Å", "on_the_relaxed_bare_face": "each element's outermost atom lies at a depth of 0.0 Å for As and 0.7 Å for Ga", "hse06_gap_eV": 1.31, "r2scan_rvv10_gap_without_spin_orbit_coupling_eV": 1.02, "spin_orbit_coupling_included": true, "bare_ionisation_energy_eV": 5.17, "bare_electron_affinity_eV": 3.86}, "film": {"formula": "RhTe", "space_group": "P6_3/mmc", "lattice_lengths_A": [4.006, 4.006, 5.693], "face": "(10-10)", "cells_in_the_ending": 1, "outer_planes_before_relaxing": "Te, Rh₂ at 1.2 Å, Te at 2.3 Å", "on_the_relaxed_bare_face": "each element's outermost atom lies at a depth of 0.0 Å for Te and 1.2 Å for Rh", "note": "The lattice lengths are the unstrained crystal's, and the bare levels the strained film's.", "bare_work_function_eV": 4.8}, "fit": "1 cell of RhTe(10-10) on 1 of GaAs(110), with [1-210] along [1-10], in 22.6 Å² and 40 atoms; the film is strained by −0.3% and −0.8% in the plane and +0.7% along its normal", "values": {"electron_barrier_eV": 0.7, "hole_barrier_eV": 0.61, "work_of_separation_J_per_m2": 1.12, "shortest_distance_across_A": 2.49, "interface_dipole_eV": 0.24}, "standard_errors": {}, "definitions": {"electron_barrier_eV": "The substrate's conduction edge less the Fermi level.", "hole_barrier_eV": "The Fermi level less the substrate's valence edge.", "work_of_separation_J_per_m2": "The energy to part the interface into two relaxed slabs, with the film still strained.", "shortest_distance_across_A": "The shortest distance between an atom of the substrate and one of the film.", "interface_dipole_eV": "How far joining raises the film's levels against the substrate's, from where a common vacuum level puts them."}, "search": ["the learned potential PET-MAD, with D3's dispersion, relaxed 32 placings, and has a work of separation of 1.09 J/m² for this one", "GaAs ends, before relaxing and in one cell of its face, in GaAs, GaAs at 2.0 Å", "RhTe ends, before relaxing and in one cell of its face, in Te, Rh₂ at 1.2 Å, Te at 2.3 Å"], "other_endings": [], "bonding": "shortest distance across 2.49 Å (Rh–As, the film's atom first); contacts within 1.17 times their covalent radii and 0.7 Å of both atoms' shortest: Rh–As 4.4 per nm² at 2.49 Å, Te–Ga 4.4 per nm² at 2.66 Å", "structure": {"cell_A": [[3.995, 0.0, 0.0], [0.0, 5.65, 0.0], [0.0, 0.0, 50.4]], "symbols": "Ga As Ga As Ga As Ga As Ga As Ga As Ga As Ga As Ga As Ga As Ga As Ga As Te Rh Rh Te Te Rh Rh Te Te Rh Rh Te Te Rh Rh Te", "substrate_atoms": 24, "positions_from_the_learned_potential_A": [[1.99, 2.42, 7.57], [3.99, 1.23, 6.9], [3.99, 0.01, 9.05], [1.99, 4.25, 9.15], [2.0, 2.81, 11.15], [3.99, 1.39, 11.12], [0.0, 0.0, 13.13], [2.0, 4.24, 13.13], [2.0, 2.82, 15.13], [0.0, 1.41, 15.13], [0.0, 0.0, 17.13], [2.0, 4.24, 17.13], [2.0, 2.82, 19.12], [0.0, 1.41, 19.12], [0.0, 0.0, 21.12], [2.0, 4.24, 21.12], [2.0, 2.82, 23.12], [0.0, 1.41, 23.12], [0.0, 5.63, 25.08], [2.0, 4.22, 25.16], [2.0, 2.82, 27.2], [0.0, 1.42, 27.04], [0.0, 5.53, 28.88], [2.0, 4.19, 29.3], [1.99, 4.75, 43.5], [3.99, 0.47, 42.25], [3.99, 3.39, 42.25], [1.99, 1.93, 41.28], [3.99, 4.76, 40.02], [1.99, 0.52, 38.91], [2.0, 3.34, 38.91], [3.99, 1.93, 37.72], [2.0, 4.76, 36.57], [3.99, 0.49, 35.42], [3.99, 3.32, 35.4], [2.0, 1.91, 34.28], [3.99, 4.51, 33.02], [1.99, 0.35, 32.24], [2.0, 3.19, 31.58], [3.99, 1.59, 30.92]], "relaxed_positions_A": [[1.99, 2.42, 7.57], [3.99, 1.23, 6.9], [3.99, 0.01, 9.05], [1.99, 4.25, 9.15], [2.0, 2.81, 11.15], [3.99, 1.39, 11.12], [0.0, 0.0, 13.13], [2.0, 4.24, 13.13], [2.0, 2.82, 15.13], [0.0, 1.41, 15.13], [0.0, 0.0, 17.13], [2.0, 4.24, 17.13], [2.0, 2.82, 19.12], [0.0, 1.41, 19.12], [0.0, 0.0, 21.12], [2.0, 4.24, 21.12], [2.0, 2.82, 23.12], [0.0, 1.41, 23.12], [0.0, 5.62, 25.07], [2.0, 4.21, 25.16], [2.0, 2.82, 27.22], [0.0, 1.41, 27.03], [-0.0, 5.53, 28.9], [2.0, 4.19, 29.3], [1.99, 4.75, 43.53], [3.99, 0.47, 42.28], [3.99, 3.38, 42.28], [1.99, 1.93, 41.3], [3.99, 4.75, 40.05], [1.99, 0.52, 38.94], [2.0, 3.34, 38.94], [3.99, 1.93, 37.75], [2.0, 4.75, 36.6], [3.99, 0.53, 35.4], [3.99, 3.35, 35.42], [2.0, 1.94, 34.31], [3.99, 4.54, 33.06], [2.0, 0.36, 32.29], [2.0, 3.21, 31.59], [3.99, 1.59, 30.94]], "largest_force_eV_per_A": 0.018}, "run_times": ["structure search with the learned potential PET-MAD and D3 (40 atoms): 111 s on 16 vCPUs (AMD EPYC).", "r²SCAN+rVV10 potentials and edges of a bulk crystal in our DFT code (2 atoms): 9 s on 16 vCPUs (Intel Xeon).", "HSE06 band edges of a bulk crystal in our DFT code (2 atoms): 11 s on 16 vCPUs (Intel Xeon).", "r²SCAN+rVV10 relaxation of a slab in our DFT code, 3 runs (16 to 40 atoms): 26 to 111 s each on 16 vCPUs (AMD EPYC, Intel Xeon).", "r²SCAN+rVV10 single point of a slab in our DFT code, 3 runs (16 to 40 atoms): 15 to 75 s each on 16 vCPUs (AMD EPYC)."]}